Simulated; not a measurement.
{"property": "nucleation of a metal on a surface: a small cluster, flat against heaped", "metal": "Ta", "atoms": 5, "substrate": "Pt(111)", "series": ["Ta clusters on Pt(111), by the number of atoms", "Clusters of 5 atoms on Pt(111), by the metal", "Clusters of 5 Ta atoms, by the substrate"], "slab": "The slab was cut from the bulk crystal, and its lowest 32 atoms are held. Its cell has 64 atoms.", "method": "Plane-wave PAW DFT, with a dipole correction, a 3×3 k-mesh and 0.15 eV of Gaussian smearing, from which the energies are extrapolated to none. r²SCAN+rVV10 (cutoff 570 eV) chose the structures. RPBE (420 eV) and PBEsol (420 eV) relaxed those again wherever they give a value, with no wider search. Each of these has its own lattice constant. In the DFT code each final energy had a search for lower electronic states with collinear spins, which doesn't try every magnetic order. There is no spin–orbit, zero-point or thermal term, and no vibrations were calculated. The free atom is in each method's lowest state, which needn't be the real atom's.", "search": "The learned potentials PET-MAD-S v1.6.0 and PET-OMat-S v1.0.0 (with D3) relaxed 200 random, grown and altered starts, and any that split or came within 4.3 Å of its periodic image was dropped. r²SCAN+rVV10 at 450 eV on a 2×2 k-mesh shifted off Γ began to relax 15 of their low structures, and went on with 8, of which 4 had the full settings. A potential also chose some of the relaxations' steps, but every structure here ends on DFT's own forces (at most 0.06 eV/Å, or 0.08 in the other relaxed methods).", "definitions": "A cluster is heaped if an atom sits on top of others, or stands over 1.2 Å above one and clearly further from the slab, so an upright one counts. Any other is called flat, and can be tilted, puckered or even three-dimensional. Either may be a saddle. One under which a bond of the slab has parted counts apart, as reacted. Reactions, alloying and defects weren't searched for. But for their difference, the energies are of the lower of flat and heaped, and a positive binding is a gain.", "known_errors": "This method missed our own marks against measurements. In r²SCAN+rVV10, dimers' binding on metals had a median error of 47% (0.09 eV; always guessing the measured median gives 34%), too strong in 6 of 14, with the right sign in 10 of 11 changes over 0.1 eV. Lone atoms' binding, nearly all on metals, had a median error of 26% (0.53 eV; always guessing the measured median gives 15%), too strong in 21 of 26, with the right sign in 48 of 62 changes over 0.1 eV. Whether the flat cluster of six is the lower gave the observed wetting in 50 of 59 pairs, and wrongly said 'wets' in 9 and 'does not wet' in 0, while guessing that metals alone are wetted gets 50. No nitride, silica or passivated face was among these. A search of twice the effort from another seed, on 25 random pairs of this sort, ended over 0.1 eV lower for 8 of 129 structures and as much higher for 1 (by at most 1.2 eV, or 11% of that one's binding against free atoms). It found 6 forms that the first hadn't, and missed 3. With a denser mesh (and a metal one layer thicker) or a wider sheet, the binding per atom of 12 clusters of four against free atoms moved by at most 0.09 eV (2%). Heaped less flat moved by at most 0.11 eV (10% of its mean size), but for one case whose new search missed the lowest heap, by 2.0 eV.", "doubts": ["Some of these results are doubtful; see the notes after them."], "energies_eV": {"heaped less flat, for the whole cluster (positive if flat is lower)": {"r²SCAN+rVV10": 0.68, "RPBE": 0.38, "PBEsol": 0.78}, "binding per atom, against lone adatoms": {"r²SCAN+rVV10": -0.48, "RPBE": -0.5, "PBEsol": -0.35}, "binding of the last atom, against a lone adatom": {"r²SCAN+rVV10": -0.36, "RPBE": -0.44, "PBEsol": -0.23}, "energy per atom over the bulk metal": {"r²SCAN+rVV10": 0.47, "RPBE": 0.52, "PBEsol": 0.56}, "binding per atom, against free atoms": {"r²SCAN+rVV10": 7.83, "RPBE": 6.96, "PBEsol": 8.37}, "binding against two clusters, of 3 and 2 atoms": {"r²SCAN+rVV10": 0.17, "RPBE": 0.14, "PBEsol": 0.46}}, "agreement_on_the_sign": {"heaped less flat, for the whole cluster (positive if flat is lower)": "all 3 methods agree", "binding per atom, against lone adatoms": "all 3 methods agree"}, "reacted_over_the_lowest_intact_in_r²SCAN+rVV10_eV": -3.64, "structures_in_r²SCAN+rVV10": {"surface_cell_ang": [[11.1, 0.0], [5.55, 9.62]], "flat": {"shape": "planar", "raised_atoms": 0, "distances_between_neighbours_ang": [2.68, 2.69, 2.71, 2.83, 2.84, 2.84, 3.11], "each_atom's_nearest_in_the_slab_ang": ["Pt 2.64, Pt 2.66, Pt 2.74", "Pt 2.40, Pt 2.47, Pt 2.64", "Pt 2.45, Pt 2.49, Pt 2.50", "Pt 2.56, Pt 2.64, Pt 2.67", "Pt 2.56, Pt 2.68, Pt 2.77"], "heights_over_the_clean_slab's_highest_atom_but_H_ang": [2.23, 1.81, 1.92, 2.11, 2.14], "largest_move_of_a_slab_atom_but_H_ang": 0.49, "bader_charge_e": 4.26, "atoms'_Hirshfeld_moments_muB": [0.0, 0.3, 0.0, 0.6, 0.7], "moment_of_the_cell_muB": 2.5, "work_function_eV": 3.98, "binding_within_the_cluster_lifted_off_and_frozen_eV": 15.84, "binding_of_that_frozen_cluster_to_the_slab_eV": 23.33, "distance_to_its_periodic_image_ang": 5.3, "atoms_from_its_middle_ang": ["Ta 0.01 0.94 0.19", "Ta 3.07 0.65 -0.23", "Ta -2.81 1.18 -0.12", "Ta -1.48 -1.32 0.06", "Ta 1.21 -1.45 0.10"], "nearest_slab_atoms_ang": ["Pt 2.64 -0.72 -2.15", "Pt -1.37 2.00 -1.93", "Pt 4.11 2.06 -1.97", "Pt -4.34 1.98 -1.91", "Pt -3.09 -0.53 -1.91", "Pt -1.54 -2.94 -1.92", "Pt 1.27 -3.05 -1.90", "Pt -0.12 -0.50 -2.04", "Pt 1.41 1.97 -1.80", "Pt 5.25 -0.43 -1.59"]}, "heaped": {"shape": "three-dimensional", "raised_atoms": 1, "distances_between_neighbours_ang": [2.68, 2.69, 2.69, 2.69, 2.86, 2.98, 3.01, 3.05], "each_atom's_nearest_in_the_slab_ang": ["Pt 2.50, Pt 2.55, Pt 2.61, Pt 2.83", "Pt 2.48, Pt 2.58, Pt 2.60, Pt 2.81", "Pt 2.49, Pt 2.50, Pt 2.56", "Pt 2.48, Pt 2.50, Pt 2.57", "Pt 3.89"], "heights_over_the_clean_slab's_highest_atom_but_H_ang": [1.97, 1.87, 1.96, 2.03, 3.63], "largest_move_of_a_slab_atom_but_H_ang": 0.7, "bader_charge_e": 4.13, "atoms'_Hirshfeld_moments_muB": [0.3, 0.3, -0.2, -0.2, 0.0], "moment_of_the_cell_muB": -0.9, "work_function_eV": 3.68, "binding_within_the_cluster_lifted_off_and_frozen_eV": 17.74, "binding_of_that_frozen_cluster_to_the_slab_eV": 20.74, "distance_to_its_periodic_image_ang": 7.2, "atoms_from_its_middle_ang": ["Ta 1.53 -1.43 -0.32", "Ta 1.49 1.43 -0.42", "Ta -1.51 1.48 -0.33", "Ta -1.52 -1.50 -0.26", "Ta 0.01 0.03 1.34"], "nearest_slab_atoms_ang": ["Pt -0.11 -2.54 -2.01", "Pt 2.70 2.54 -2.28", "Pt -0.13 2.47 -2.16", "Pt -1.84 -0.06 -2.28", "Pt 2.65 -2.58 -2.24", "Pt 0.97 -0.10 -2.43", "Pt -3.10 2.39 -2.12", "Pt -3.11 -2.44 -2.05", "Pt 3.59 0.00 -1.65"]}, "reacted": {"shape": "three-dimensional", "distances_between_neighbours_ang": [2.65, 2.71, 2.75, 2.89, 2.92, 3.07], "each_atom's_nearest_in_the_slab_ang": ["Pt 2.48, Pt 2.49, Pt 2.51", "Pt 2.62, Pt 2.66, Pt 2.69", "Pt 2.59, Pt 2.60, Pt 2.61, Pt 2.63", "Pt 2.46, Pt 2.51, Pt 2.75", "Pt 2.62, Pt 2.63, Pt 2.65, Pt 2.65, Pt 2.67, Pt 2.70"], "heights_over_the_clean_slab's_highest_atom_but_H_ang": [1.93, 2.17, 2.1, 2.26, -0.1], "slab_bonds_parted": {"Pt–Pt": 6}, "largest_move_of_a_slab_atom_but_H_ang": 2.54, "bader_charge_e": 5.68, "atoms'_Hirshfeld_moments_muB": [0.0, -0.6, 0.3, -0.6, 0.0], "moment_of_the_cell_muB": -0.4, "work_function_eV": 4.15, "distance_to_its_periodic_image_ang": 6.0, "atoms_from_its_middle_ang": ["Ta -0.28 -3.09 0.26", "Ta -1.56 -0.67 0.50", "Ta 1.15 -0.59 0.42", "Ta -0.54 1.77 0.59", "Ta 1.23 2.59 -1.77"], "nearest_slab_atoms_ang": ["Pt -1.63 2.60 -1.45", "Pt -1.68 -2.30 -1.64", "Pt -0.22 -4.82 -1.55", "Pt 1.27 -2.32 -1.55", "Pt 1.96 1.87 0.64", "Pt -0.22 0.19 -1.63", "Pt 2.66 0.13 -1.58", "Pt -3.05 0.15 -1.49", "Pt 2.56 1.76 -3.88", "Pt 2.56 4.87 -1.55", "Pt 1.20 4.15 -3.91", "Pt -0.19 1.77 -3.88", "Pt -0.18 4.89 -1.61", "Pt 3.92 2.50 -1.47"]}}, "lone_adatom": {"binding_against_the_free_atom_eV": {"r²SCAN+rVV10": 8.31, "RPBE": 7.46, "PBEsol": 8.72}, "in_r²SCAN+rVV10": {"each_atom's_nearest_in_the_slab_ang": ["Pt 2.36, Pt 2.36, Pt 2.36"], "heights_over_the_clean_slab's_highest_atom_but_H_ang": [1.66], "largest_move_of_a_slab_atom_but_H_ang": 0.25, "bader_charge_e": 1.44, "atoms'_Hirshfeld_moments_muB": [0.0], "moment_of_the_cell_muB": 0.0, "work_function_eV": 4.64}}, "free_atom's_unpaired_electrons": {"r²SCAN+rVV10": 3.0, "RPBE": 3.0, "PBEsol": 3.0}, "bulk_metal_cohesive_energy_eV": {"r²SCAN+rVV10": 8.3, "RPBE": 7.48, "PBEsol": 8.93}, "clean_slab_in_r²SCAN+rVV10": {"work_function_eV": 5.83}, "other_runs": "Those of the lone adatom, the clean slab and the other references are in this pair's record of two atoms, and each smaller cluster's in its own.", "notes_on_the_results": {"doubts": ["With 3, 4 and 5 Ta a reacted structure lies lower in r²SCAN+rVV10, so the intact ones that the energies use are only metastable.", "The program questioned the state or energy of the lone adatom in r²SCAN+rVV10 (unconfirmed_nonmagnetic_state), the flat cluster of 4 in r²SCAN+rVV10 (unconfirmed_state), the flat cluster in r²SCAN+rVV10 (unconfirmed_state), the heaped cluster in r²SCAN+rVV10 (unconfirmed_state) and the clean slab in r²SCAN+rVV10 (unconfirmed_nonmagnetic_state)."]}, "run_times": ["search for a cluster's structures on the learned potential PET-MAD-S v1.6.0 (69 atoms): 551 s on 8 vCPUs (AMD EPYC).", "search for a cluster's structures on the learned potential PET-OMat-S v1.0.0 (69 atoms): 277 s on 8 vCPUs (Intel Xeon).", "r²SCAN+rVV10 points of a first look at a cluster (first steps chosen on PET-MAD-S v1.6.0, corrected to them), in the DFT code, 6 runs (69 atoms): 117 to 336 s each on 8 vCPUs (AMD EPYC 9755, Intel Xeon).", "r²SCAN+rVV10 points of a first look at a cluster (first steps chosen on PET-OMat-S v1.0.0, corrected to them), in the DFT code, 9 runs (69 atoms): 197 to 299 s each on 8 vCPUs (AMD EPYC, AMD EPYC 9755, Intel Xeon).", "r²SCAN+rVV10 points that relax a cluster (first steps chosen on PET-MAD-S v1.6.0, corrected to them), in the DFT code, 3 runs (69 atoms): 332 to 374 s each on 8 vCPUs (AMD EPYC 9755, Intel Xeon).", "r²SCAN+rVV10 points that relax a cluster (first steps chosen on PET-OMat-S v1.0.0, corrected to them), in the DFT code, 2 runs (69 atoms): 162 to 292 s each on 8 vCPUs (Intel Xeon).", "r²SCAN+rVV10 points that relax a cluster, with the search for lower states (first steps chosen on PET-MAD-S v1.6.0, corrected to them), in the DFT code, 3 runs (69 atoms): 4,473 to 8,123 s each on 16 vCPUs (AMD EPYC, Intel Xeon).", "r²SCAN+rVV10 points that relax a cluster, with the search for lower states (first steps chosen on PET-OMat-S v1.0.0, corrected to them), in the DFT code (69 atoms): 9,214 s on 16 vCPUs (Intel Xeon).", "RPBE points that relax a cluster, with the search for lower states (first steps chosen on PET-MAD-S v1.6.0, corrected to them), in the DFT code, 2 runs (69 atoms): 704 to 1,865 s each on 16 vCPUs (Intel Xeon).", "PBEsol points that relax a cluster, with the search for lower states (first steps chosen on PET-MAD-S v1.6.0, corrected to them), in the DFT code, 2 runs (69 atoms): 396 to 3,847 s each on 16 vCPUs (AMD EPYC, Intel Xeon).", "r²SCAN+rVV10 single points of a cluster lifted off its slab, with the search for lower states, in the DFT code, 2 runs (5 atoms): 1,303 to 1,551 s each on 8 vCPUs (Intel Xeon)."]}